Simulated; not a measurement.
{"property": "how strain changes a point defect's energies", "host": "silicon", "formula": "Si", "defect": "B on a site of Si paired with an interstitial Ni", "symbol": "B_Si–Ni_i", "method": "Plane-wave PAW DFT, in a supercell of 256 sites with one k-point away from Γ, Gaussian smearing of 0.01 eV and no symmetry, at 0 K and without vibrations, dispersion or spin–orbit coupling. Each charge starts from its own lowest site, structure and spin, which a search of many sites, rebonded shapes and random moves had found in r²SCAN and HSE06, without strain and with an older build. HSE06 relaxed the atoms to 0.005 eV/Å without strain, and to 0.01 at each strain of the series. DD-r²SCAN, r²SCAN and HSEsol each moved the atoms again, without strain. Each method has its own lattice and elastic constants, and its cutoff's middle is 390 eV in HSE06, 570 eV in DD-r²SCAN, 570 eV in r²SCAN and 570 eV in HSEsol. DD-r²SCAN is a dielectric-dependent global hybrid on r²SCAN, whose 8.5% of exact exchange is the inverse of r²SCAN's optical permittivity. G₀W₀ gives only the slope of the host's gap, on r²SCAN's orbitals and lattice and among 6×6×6 k-points, and warned that its gap or screening isn't converged. Each relaxed cell was searched for lower electronic states, with an open shell's net spin held. A strained one starts from the unstrained structure and magnetic order, so another form may come lower under strain. Dipoles come from the stress less the perfect supercell's, averaged over the defect's own symmetry. Charged formation energies have Kumagai and Oba's correction, with r²SCAN's static permittivity and its slope in the strain. Their dipoles take the band edge's own slope, in place of the program's estimated offset.", "known_error": "Against measurements, and as a share of their mean size, HSE06 missed the volumes of 12 dopants in Si, Ge, GaAs and diamond by 20% on average, the pressure shifts of 16 levels in Si, Ge, GaAs and InP by 19%, and the traceless dipoles of 6 defects in Si and diamond by 26%, with every clear sign right. Most of those levels' shifts are largely the band's own. No other host was checked, and so no oxide or nitride.", "definitions": "Strain and stress are positive in tension. The conventional cell's a lies along x and its b in the plane of x and y, and tensors are listed as xx, yy, zz, yz, xz and xy. The elastic dipole is minus the formation energy's slope in the strain, with the atoms' chemical potentials fixed. The relaxation volume is that energy's slope in the pressure, where 1 Å³ is 6.24 meV/GPa. It's the crystal's change of volume at a fixed number of sites. An atom's listed neighbours are only its nearest, and may leave out bonds that are over about a tenth longer. A charged defect's values depend on where its electrons go, and have the Fermi level tied to the valence band's top unless they name the conduction band. Where a strain splits either edge, dipoles and slopes take its mean, while the series takes the highest valence state and the lowest conduction one. Under biaxial strain the crystal is a film on the named plane with a free face, and under uniaxial stress a bar along the named direction with free sides, both by linear elasticity. Slopes are for the printed orientation under each equivalent plane or direction. The series takes at each sign the one that lowers the energy most, as if the defect could turn. Each charge is oriented and turned by itself, so the difference of two charges' printed slopes needn't be a level's.", "notes": ["r²SCAN has no value for the charge 0, since an atom moved 0.58 Å from HSE06's structure.", "At a biaxial strain of +1% in HSE06, the charge -1 may have changed its form, as an atom moved 0.51 Å.", "At a biaxial strain of +2% in HSE06, the charge -1 may have changed its form, as an atom moved 0.55 Å."], "host_crystal": {"space_group": "Fd-3m", "a_b_c_Å": {"HSE06": [5.439, 5.439, 5.439], "DD-r²SCAN": [5.438, 5.438, 5.438], "r²SCAN": [5.444, 5.444, 5.444], "HSEsol": [5.415, 5.415, 5.415]}, "volume_per_atom_Å3": {"HSE06": 20.11, "DD-r²SCAN": 20.1, "r²SCAN": 20.17, "HSEsol": 19.85}, "bulk_modulus_GPa": {"HSE06": 98, "DD-r²SCAN": 99, "r²SCAN": 97, "HSEsol": 101}, "elastic_constants_in_HSE06_GPa": {"C11": 169, "C12": 63, "C44": 81}, "band_gap_eV": {"HSE06": 1.14, "DD-r²SCAN": 1.13, "r²SCAN": 0.77, "HSEsol": 1.04}, "gap_under_pressure_meV_per_GPa": {"HSE06": -17.8, "DD-r²SCAN": -17.0, "r²SCAN": -17.7, "HSEsol": -17.0, "G₀W₀": -15.4}, "dipole_to_add_per_unit_charge_for_the_conduction_band_in_HSE06_eV": [-1.7, -1.7, -1.7, 0.0, 0.0, 0.0]}, "states": [{"charge": 0, "net_spin_μB": 1, "structure_in_HSE06": {"point_group_within_0.04_Å": "m", "in_words": "One Ni lies between the sites, with 1 B at 2.11 Å and 6 Si at 2.43 to 2.55 Å. One B has 4 Si at 2.07 to 2.16 Å and 1 Ni at 2.11 Å, and lies on a site of Si, which in the perfect crystal has 4 neighbours at a mean 2.35 Å. The largest moments, in μB, are 0.81 on Ni.", "nearest_atoms_Å": ["Ni 0.64 0.59 -0.59", "B -0.64 -0.59 0.59", "Si -1.85 -1.78 1.77", "Si 0.56 0.65 1.87", "Si 0.56 -1.87 -0.65", "Si -1.90 0.65 -0.65", "Si 2.04 -0.65 -2.15", "Si 2.04 2.15 0.65", "Si -0.69 2.12 -2.13"]}, "Bader_charges_and_volumes_in_HSE06": "Ni +0.18 e and 12.2 Å³; B -1.20 e and 15.1 Å³", "elastic_dipole_eV": {"HSE06": [-8.8, -6.7, -6.7, 0.9, 0.6, -0.6], "DD-r²SCAN": [-9.8, -6.9, -6.9, 0.8, 0.4, -0.4], "HSEsol": [-9.7, -7.2, -7.2, 0.9, 0.6, -0.6]}, "relaxation_volume_Å3": {"HSE06": -12.1, "DD-r²SCAN": -12.8, "HSEsol": -12.7}, "slopes_of_the_formation_energy": {"meV_per_%_of_biaxial_strain": {"(0 0 1), (0 1 0)": {"HSE06": 106, "DD-r²SCAN": 117, "HSEsol": 113}, "(1 0 0)": {"HSE06": 68, "DD-r²SCAN": 66, "HSEsol": 70}}, "meV_per_%_of_strain_under_uniaxial_stress": {"[1 1 0], [1 0 -1]": {"HSE06": 56, "DD-r²SCAN": 59, "HSEsol": 59}, "[1 -1 0], [1 0 1]": {"HSE06": 43, "DD-r²SCAN": 50, "HSEsol": 46}, "[0 1 1]": {"HSE06": 23, "DD-r²SCAN": 23, "HSEsol": 23}, "[0 1 -1]": {"HSE06": 41, "DD-r²SCAN": 39, "HSEsol": 42}}}}, {"charge": -1, "net_spin_μB": 0, "structure_in_HSE06": {"point_group_within_0.04_Å": "3m", "in_words": "One Ni lies between the sites, with 1 B at 2.02 Å and 6 Si at 2.37 to 2.48 Å. One B has 1 Ni at 2.02 Å and 4 Si at 2.02 to 2.13 Å, and lies on a site of Si, which in the perfect crystal has 4 neighbours at a mean 2.35 Å.", "nearest_atoms_Å": ["Ni 0.58 0.58 -0.58", "B -0.58 -0.58 0.58", "Si -1.75 -1.75 1.75", "Si 0.66 0.67 1.78", "Si 0.66 -1.78 -0.67", "Si -1.78 0.67 -0.67", "Si 2.14 -0.55 -2.14", "Si -0.55 2.14 -2.14", "Si 2.14 2.14 0.55"]}, "Bader_charges_and_volumes_in_HSE06": "Ni -0.17 e and 12.7 Å³; B -1.25 e and 14.9 Å³", "elastic_dipole_eV": {"HSE06": [-9.0, -9.0, -9.0, -0.2, -0.2, 0.2], "DD-r²SCAN": [-9.1, -9.1, -9.1, -0.3, -0.3, 0.3], "r²SCAN": [-9.0, -9.0, -9.0, -0.2, -0.2, 0.2], "HSEsol": [-9.5, -9.5, -9.5, -0.2, -0.2, 0.2]}, "relaxation_volume_Å3": {"HSE06": -14.8, "DD-r²SCAN": -14.8, "r²SCAN": -14.8, "HSEsol": -15.1}, "relaxation_volume_with_the_Fermi_level_at_the_conduction_band_Å3": {"HSE06": -11.9, "DD-r²SCAN": -12.0, "r²SCAN": -12.0, "HSEsol": -12.3}, "slopes_of_the_formation_energy": {"meV_per_%_of_biaxial_strain": {"(0 0 1), (0 1 0), (1 0 0)": {"HSE06": 114, "DD-r²SCAN": 115, "r²SCAN": 114, "HSEsol": 117}}, "meV_per_%_of_strain_under_uniaxial_stress": {"[1 1 0], [1 0 -1], [0 1 -1]": {"HSE06": 51, "DD-r²SCAN": 51, "r²SCAN": 51, "HSEsol": 52}, "[1 -1 0], [0 1 1], [1 0 1]": {"HSE06": 56, "DD-r²SCAN": 57, "r²SCAN": 56, "HSEsol": 57}}}}], "levels": [{"transition": "(0/-1)", "above_the_valence_band_eV": {"HSE06": 0.54, "DD-r²SCAN": 0.33, "HSEsol": 0.41}, "growth_of_its_distance_from_the_valence_band_meV_per_GPa": {"HSE06": -17, "DD-r²SCAN": -13, "HSEsol": -15}, "growth_of_its_distance_from_the_conduction_band_meV_per_GPa": {"HSE06": -1, "DD-r²SCAN": -4, "HSEsol": -2}}], "agreement_of_the_methods": "Each of the defect's volumes and slopes has 3 to 4 methods. Of the 14 that aren't close to zero, they agree on every sign, and their range is a median 5% of the largest size. They agree on the order of the charges' volumes.", "series_in_HSE06": {"hydrostatic_pressure": {"volume_change_%": [-1.5, 0.0, 1.5], "pressure_GPa": [1.52, 0.0, -1.42], "band_gap_eV": [1.109, 1.136, 1.162], "charge_0": {"change_in_formation_energy_meV": [-114, 0, 108], "mean_distance_from_Ni_to_its_1_nearest_B_Å": [2.114, 2.109, 2.103], "mean_distance_from_B_to_its_4_nearest_Si_Å": [2.117, 2.132, 2.146]}, "charge_-1": {"change_in_formation_energy_meV": [-139, 0, 132], "mean_distance_from_Ni_to_its_1_nearest_B_Å": [2.023, 2.017, 2.008], "mean_distance_from_B_to_its_1_nearest_Ni_Å": [2.023, 2.017, 2.008]}, "(0/-1)_above_the_valence_band_eV": [0.519, 0.545, 0.568]}, "biaxial_strain_on_(0 0 1)_unless_another_is_named": {"strain_%": [-2.0, -1.0, 0.0, 1.0, 2.0], "stress_GPa": [-3.92, -1.9, 0.0, 1.8, 3.49], "volume_change_per_unit_strain": 1.26, "band_gap_eV": [0.89, 1.015, 1.136, 0.965, 0.799], "rise_of_the_valence_top_beyond_its_mean_slope_meV": [97, 46, 0, 86, 169], "what_spin–orbit_coupling_would_add_to_that_rise_meV": [0, 0, 0, -14, -16], "charge_0": {"plane": ["(0 0 1)", "(0 0 1)", null, "(1 0 0)", "(1 0 0)"], "change_in_formation_energy_meV": [-250, -118, 0, 66, 127], "mean_distance_from_Ni_to_its_1_nearest_B_Å": [2.102, 2.103, 2.109, 2.095, 2.08], "mean_distance_from_B_to_its_4_nearest_Si_Å": [2.109, 2.121, 2.132, 2.144, 2.158]}, "charge_-1": {"change_in_formation_energy_meV": [-347, -166, 0, 15, 3], "mean_distance_from_Ni_to_its_1_nearest_B_Å": [2.034, 2.024, 2.017, 2.064, 2.058], "mean_distance_from_B_to_its_1_nearest_Ni_Å": [2.034, 2.024, 2.017, 2.064, 2.058]}, "(0/-1)_above_the_valence_band_eV": [0.447, 0.497, 0.545, 0.493, 0.42]}, "uniaxial_stress_along_[1 1 0]_unless_another_is_named": {"strain_%": [-1.0, 0.0, 1.0], "stress_GPa": [-1.76, 0.0, 1.7], "volume_change_per_unit_strain": 0.59, "band_gap_eV": [1.027, 1.136, 1.048], "rise_of_the_valence_top_beyond_its_mean_slope_meV": [74, 0, 40], "what_spin–orbit_coupling_would_add_to_that_rise_meV": [-13, 0, -5], "charge_0": {"direction": ["[1 1 0]", null, "[0 1 1]"], "change_in_formation_energy_meV": [-57, 0, 22], "mean_distance_from_Ni_to_its_1_nearest_B_Å": [2.106, 2.109, 2.099], "mean_distance_from_B_to_its_4_nearest_Si_Å": [2.126, 2.132, 2.138]}, "charge_-1": {"direction": ["[1 -1 0]", null, "[1 1 0]"], "change_in_formation_energy_meV": [-132, 0, 8], "mean_distance_from_Ni_to_its_1_nearest_B_Å": [2.022, 2.017, 2.016], "mean_distance_from_B_to_its_1_nearest_Ni_Å": [2.022, 2.017, 2.016]}, "(0/-1)_above_the_valence_band_eV": [0.47, 0.545, 0.531]}}, "run_times": ["HSE06 relaxation and search for lower states of the perfect supercell, in the DFT code (256 atoms): 30 s on one H200.", "HSE06 relaxation and search for lower states, in the DFT code, 2 runs (257 atoms): 54 to 84 s each on one H100.", "HSE06 relaxations and searches for lower states under strain of the perfect supercell, in the DFT code, 2 runs (256 atoms): 59 to 105 s each on one H100.", "HSE06 relaxations and searches for lower states under strain of the perfect supercell, in the DFT code, 4 runs (256 atoms): 61 to 110 s each on one H200.", "HSE06 relaxations and searches for lower states under strain, in the DFT code, 2 runs (257 atoms): 355 to 593 s each on one H100.", "DD-r²SCAN relaxation and search for lower states of the perfect supercell, in the DFT code (256 atoms): 62 s on one H200.", "DD-r²SCAN relaxation and search for lower states, in the DFT code, 2 runs (257 atoms): 81 to 123 s each on one H100.", "r²SCAN relaxation and search for lower states of the perfect supercell, in the DFT code (256 atoms): 229 s on 16 vCPUs (AMD EPYC).", "r²SCAN relaxation and search for lower states, in the DFT code, 2 runs (257 atoms): 425 to 681 s each on 16 vCPUs (AMD EPYC, Intel Xeon).", "HSEsol relaxation and search for lower states of the perfect supercell, in the DFT code (256 atoms): 53 s on one H200.", "HSEsol relaxation and search for lower states, in the DFT code, 2 runs (257 atoms): 95 to 122 s each on one H100."]}